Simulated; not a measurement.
{"property": "energy of slip along a plane", "host": "NiSi", "host_structure": "MnP-type", "slip": "slip by [1 0 0] on (0 1 0)", "series": ["The slip by [1 0 0] on (0 1 0) in MnP-type crystals", "Slip in MnP-type NiSi"], "definition": "It's the generalised stacking-fault energy: the excess over the perfect crystal, for each unit of area, as the crystal above a plane slips on that below. Its highest value is the unstable fault energy, and isn't a dislocation's Peierls barrier. On the straight path the atoms and the cell relax only along the normal. On the free path they also relax sideways, at right angles to the vector. No atom relaxes along the vector, and the plane keeps its smallest cell, so a lower route may exist. This slip was chosen for its wide gap and short vector, and needn't be one that the crystal uses. Where the plane has unlike gaps between its layers of atoms, the curve is for one of them, which the structure shows.", "method": "r²SCAN, with plane waves and PAW, in a leaning periodic cell of 56 atoms with no vacuum, and one slip plane in its 23 Å. The learned potential PET-MAD mapped 187 shifts, up to 1.8 Å to either side of the straight path. Its lowest route gave the free path's starts. The plane waves faded out smoothly about a cutoff of 480 eV, with Gaussian smearing of 0.2 eV, and energies are taken to zero width. It was relaxed on 7×6×1 k-points, and its energy is on 11×10×2. The DFT code's search for lower electronic states ran on each final structure, on the coarser mesh, and included magnetic ones. PBEsol, RPBE and LDA repeated the highest points as single points on r²SCAN's structures, at 360, 360 and 360 eV. The structures were scaled by 0.998 for PBEsol, 1.016 for RPBE and 0.990 for LDA, which brings the pure host to that functional's own volume. There is no spin–orbit coupling, and no vibration or temperature. Neighbours are listed out to 2.76 Å, or to 1.22 times the nearest one's distance if that is more.", "known_errors": "The energy of slip hasn't been checked against measurements. Cells half as long again moved six curves' tops by 0.3% on average. A search on a wider grid, with about four times the points, found no lower unbroken path for any of 20 curves drawn at random.", "geometry_r2SCAN": {"vector_in_the_printed_cells_ang": [-5.111, 0.0, 0.0], "its_length_ang": 5.111, "gap_between_the_atomic_planes_ang": 1.673}, "straight_path": {"highest_energy_mJ_per_m2": {"r2SCAN": 1830, "PBEsol": 1836, "RPBE": 1579, "LDA": 1871}, "agreement": "The methods agree on the sign. They span 292, or 16% of their mean size.", "its_share_of_the_vector": 0.73, "steepest_slope_r2SCAN_GPa": 21.68, "curve_r2SCAN": {"share_of_the_vector": [0.062, 0.125, 0.188, 0.25, 0.312, 0.375, 0.438, 0.5, 0.562, 0.625, 0.688, 0.73, 0.75, 0.812, 0.875, 0.938], "energy_mJ_per_m2": [287, 830, 1344, 1688, 1783, 1695, 1570, 1501, 1518, 1626, 1777, 1830, 1819, 1559, 1017, 347], "restoring_stress_GPa": [15.18, 17.4, 13.87, 6.96, -0.84, -4.1, -3.22, -0.8, 1.92, 4.32, 3.91, 0.37, -2.42, -12.76, -19.74, -19.38], "expansion_along_the_normal_ang": [0.06, 0.15, 0.23, 0.28, 0.27, 0.26, 0.28, 0.32, 0.38, 0.42, 0.44, 0.43, 0.42, 0.35, 0.21, 0.07], "shortest_distance_across_the_plane_ang": ["Ni–Si 2.26", "Si–Ni 2.29", "Si–Ni 2.35", "Si–Si 2.38", "Si–Si 2.35", "Si–Si 2.32", "Si–Si 2.34", "Si–Ni 2.35", "Ni–Si 2.31", "Si–Ni 2.29", "Si–Ni 2.30", "Ni–Si 2.30", "Ni–Si 2.30", "Ni–Si 2.27", "Ni–Si 2.24", "Si–Ni 2.25"]}, "at_the_highest_point_r2SCAN": {"on_the_coarser_mesh_mJ_per_m2": 1853, "nearest_inequivalent_atoms": [{"element": "Ni", "height_ang": -1.25, "neighbours_ang": "1 Si at 2.209, 1 Si at 2.269, 1 Si at 2.297, 1 Si at 2.303, 1 Si at 2.369, 1 Ni at 2.620, 2 Ni at 2.644", "bader_charge_e": -0.57}, {"element": "Si", "height_ang": -1.11, "neighbours_ang": "1 Ni at 2.269, 1 Ni at 2.303, 1 Ni at 2.328, 1 Ni at 2.369, 1 Ni at 2.412, 1 Si at 2.652", "bader_charge_e": 0.51}, {"element": "Si", "height_ang": 0.96, "neighbours_ang": "1 Ni at 2.269, 1 Ni at 2.303, 1 Ni at 2.328, 1 Ni at 2.369, 1 Ni at 2.412, 1 Si at 2.652", "bader_charge_e": 0.51}, {"element": "Ni", "height_ang": 1.11, "neighbours_ang": "1 Si at 2.209, 1 Si at 2.269, 1 Si at 2.297, 1 Si at 2.303, 1 Si at 2.369, 1 Ni at 2.620, 2 Ni at 2.644", "bader_charge_e": -0.57}, {"element": "Si", "height_ang": 2.64, "neighbours_ang": "1 Ni at 2.209, 1 Ni at 2.264, 1 Ni at 2.297, 1 Ni at 2.314, 1 Ni at 2.365, 1 Ni at 2.398, 2 Si at 2.651", "bader_charge_e": 0.61}, {"element": "Ni", "height_ang": 2.67, "neighbours_ang": "1 Si at 2.264, 1 Si at 2.294, 1 Si at 2.328, 1 Si at 2.365, 1 Si at 2.379, 1 Si at 2.412, 1 Ni at 2.620, 2 Ni at 2.644, 1 Ni at 2.684", "bader_charge_e": -0.55}], "cell_ang": [[5.111, 0.0, 0.0], [0.0, 5.569, 0.0], [1.38, 0.0, 23.847]], "atoms_ang": ["Ni 2.595 3.837 0.791", "Ni 5.150 4.517 0.791", "Si 3.469 0.464 0.793", "Si 0.914 2.320 0.793", "Ni 5.071 1.052 2.464", "Ni 2.516 1.732 2.464", "Si 4.197 3.249 2.464", "Si 1.641 5.105 2.464", "Ni 2.595 3.837 4.127", "Ni 5.150 4.517 4.127", "Si 3.469 0.464 4.143", "Si 0.914 2.320 4.143", "Ni 5.071 1.052 5.804", "Ni 2.516 1.732 5.804", "Si 4.197 3.249 5.810", "Si 1.641 5.105 5.810", "Ni 2.595 3.837 7.467", "Ni 5.150 4.517 7.467", "Si 3.469 0.464 7.489", "Si 0.914 2.320 7.489", "Ni 5.071 1.052 9.026", "Ni 2.516 1.732 9.026", "Si 4.197 3.249 9.171", "Si 1.641 5.105 9.171", "Ni 3.974 3.837 11.386", "Ni 1.419 4.517 11.386", "Si 4.849 0.464 11.241", "Si 2.294 2.320 11.241", "Ni 1.341 1.052 12.945", "Ni 3.896 1.732 12.945", "Si 5.577 3.249 12.923", "Si 3.021 5.105 12.923", "Ni 3.974 3.837 14.608", "Ni 1.419 4.517 14.608", "Si 4.849 0.464 14.602", "Si 2.294 2.320 14.602", "Ni 1.341 1.052 16.285", "Ni 3.896 1.732 16.285", "Si 5.577 3.249 16.269", "Si 3.021 5.105 16.269", "Ni 3.974 3.837 17.948", "Ni 1.419 4.517 17.948", "Si 4.849 0.464 17.948", "Si 2.294 2.320 17.948", "Ni 1.341 1.052 19.621", "Ni 3.896 1.732 19.621", "Si 5.577 3.249 19.619", "Si 3.021 5.105 19.619", "Ni 3.974 3.837 21.294", "Ni 1.419 4.517 21.294", "Si 4.849 0.464 21.293", "Si 2.294 2.320 21.293", "Ni 1.341 1.052 22.965", "Ni 3.896 1.732 22.965", "Si 5.577 3.249 22.967", "Si 3.021 5.105 22.967"]}}, "free_path": "It leapt 2.2 Å sideways between two points, past a ridge that wasn't calculated, so it gives no barrier.", "perfect_crystal_r2SCAN": {"space_group": "Pnma (62)", "unstrained_cell_to_which_the_indices_refer": {"a_ang": 5.111, "b_ang": 3.345, "c_ang": 5.57, "alpha": 90.0, "beta": 90.0, "gamma": 90.0}, "bulk_modulus_at_fixed_shape_and_sites_GPa": 191, "atoms": [{"element": "Ni", "neighbours_ang": "1 Si at 2.264, 2 Si at 2.305, 1 Si at 2.365, 2 Si at 2.390, 2 Ni at 2.644, 2 Ni at 2.689", "bader_charge_e": -0.53}, {"element": "Si", "neighbours_ang": "1 Ni at 2.264, 2 Ni at 2.305, 1 Ni at 2.365, 2 Ni at 2.390, 2 Si at 2.646", "bader_charge_e": 0.52}]}, "run_times": ["r²SCAN relaxation of the perfect crystal, in the DFT code (8 atoms): 127 s on 8 vCPUs (AMD EPYC).", "a search of paths of slip on the learned potential PET-MAD (32 atoms): 50 s on 16 vCPUs (AMD EPYC).", "r²SCAN single points of the perfect crystal, in the DFT code (56 atoms): 277 s on 8 vCPUs (AMD EPYC).", "r²SCAN relaxations and single points along a slip, in the DFT code, 32 runs (56 atoms): 202 to 578 s each on 16 vCPUs (AMD EPYC).", "PBEsol search for the perfect crystal's volume, in the DFT code (8 atoms): 15 s on 8 vCPUs (AMD EPYC).", "PBEsol single points on r²SCAN's structures, in the DFT code (56 atoms): 246 s on 16 vCPUs (AMD EPYC).", "RPBE search for the perfect crystal's volume, in the DFT code (8 atoms): 28 s on 8 vCPUs (AMD EPYC).", "RPBE single points on r²SCAN's structures, in the DFT code (56 atoms): 199 s on 16 vCPUs (AMD EPYC).", "LDA search for the perfect crystal's volume, in the DFT code (8 atoms): 21 s on 8 vCPUs (AMD EPYC).", "LDA single points on r²SCAN's structures, in the DFT code (56 atoms): 179 s on 16 vCPUs (AMD EPYC)."]}